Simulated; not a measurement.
{"formula": "Mg2Rh5B4", "space_group": "Fmmm", "property": "plasma frequency and Fermi velocity", "method": {"name": "r²SCAN", "program": "The DFT code and BoltzTraP2 26.3.1", "known_error": "In our tests on 28 metals, its plasma frequencies missed the measured ones by 13% in the median and were mostly too high, most of all in the magnets Fe and FeSn, at 1.7 and 2.6 times the measured."}, "notes": ["BoltzTraP2 interpolated the bands from 264 irreducible k-points. The sums over the Fermi surface are at 300 K, without spin–orbit coupling. The plasma frequency is Drude's, unscreened. All electrons are taken to have one mean free path λ, which isn't calculated. Correlations that make electrons heavier are left out."], "values": {"plasma_frequency_eV": 3.67, "rms_fermi_velocity_1e5_m_per_s": 4.1, "resistivity_times_mean_free_path_1e-16_ohm_m2": 17.0, "lowest_plasma_frequency_eV": 3.04, "highest_plasma_frequency_eV": 4.37, "resistivity_times_mean_free_path_along_best_axis_1e-16_ohm_m2": 13.2, "resistivity_times_mean_free_path_along_worst_axis_1e-16_ohm_m2": 21.7}, "structure": {"cell": {"a": 5.395, "b": 9.391, "c": 11.132}, "sites": [["Mg", "8i", 0, 0, 0.3641], ["Rh", "4a", 0, 0, 0], ["Rh", "8e", 0.25, 0.25, 0], ["Rh", "8f", 0.25, 0.25, 0.25], ["B", "16m", 0, 0.1554, 0.1338]], "relaxed_in": "r²SCAN", "starting_structure": "a guess, made by putting other elements into another crystal's structure, and relaxing or resizing it with learned potentials"}, "ground_state": {"method": "r²SCAN", "program": "dft", "energy_above_hull_meV_per_atom": 62, "magnetic_order": "none"}, "notes_on_the_results": {"notes": ["The plasma frequency is 4.37 eV along c, 3.49 along a and 3.04 along b, with a root mean square of 3.67. On their own k-mesh, these sums have 0.39 states per eV and atom at the Fermi level.", "The resistivity times λ is 13.2 × 10⁻¹⁶ Ω m² along c, 18.3 along a and 21.7 along b, with a harmonic mean of 17.0."]}, "run_times": {"this_property": ["r²SCAN single point with band energies, 3 runs (11 atoms, 360 k-points): from 7 s (bands at 99 k-points) to 14 s (bands at 320 k-points) on 16 vCPUs (AMD EPYC), summing to 33 s.", "BoltzTraP2, band interpolation and Boltzmann transport, 2 runs (11 atoms, 4 bands): 5 s (99 irreducible k-points) and 5 s (264 irreducible k-points) on 4 vCPUs (AMD EPYC).", "Together these used 9.5 vCPU-minutes."]}}